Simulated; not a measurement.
{"subject": "The ideal tensile strength of the Σ5 (210)[001] symmetric tilt boundary of Cu (fcc), with Ni in place of Cu", "series": ["Tensile strength of the Σ5 (210)[001] symmetric tilt boundary of Cu (fcc) with guests, at 7.0 atoms per nm²", "Tensile strength of grain boundaries of Cu (fcc) with Ni"], "method": "Plane-wave PAW DFT in VASP 6.6.1 (our patched build, which its runs name), at 0 K, without vibrations or spin–orbit coupling. A periodic bicrystal is stretched along its boundaries' normal, with its width held at the bulk's and no shear strain, and its atoms are relaxed at each step. The strength is the highest normal stress on that path. r²SCAN, PBEsol and RPBE each have a path of their own, on their own lattice and with their own random shaking. The cell is too small for a crack or a dislocation to start locally, so this is an ideal strength, far above a real one. The cell has 30 sites, is 3.6 Å across at its narrowest, and has two equivalent boundaries about 12 Å apart. Their starting form was proposed by a search on potentials, relaxed by DFT in our DFT code, and scaled to VASP's lattice. Strains count from that clean cell's height. Each boundary has one Ni atom for every 0.14 nm², started at the site that was lowest for it in a wider cell, though another may be lower at this coverage. Whether so much would gather there isn't tested. A large guest's path starts compressed, and that of a small one on a site may start stretched. The clean boundary is pulled in the same cell, which may be wider than its smallest repeat, and so weaker. The steps are of 3% strain, until the stress has fallen by a fifth, or for three steps after its highest. A bicrystal goes on past such a fall while it has slid more than it has opened, and for up to six steps after its highest while its stress is rising again. Two more, of 1.5% and 0.75%, then start from the highest point so far, and from any earlier peak that it fell a fifth from. Each step's start is shaken by 0.02 Å, and relaxed without symmetry, by an optimiser of ours, to 0.008 eV/Å, or until its stress is 30% under the highest. So a stress that is marked as not fully relaxed shows only where we stopped, and might have fallen to nothing. No test for saddles follows, and the highest point usually lies slightly past an instability. The datasets are Cu and Ni, the cutoff is 450 eV, and the Gaussian smearing is 0.15 eV. The bicrystal's mesh is 9×7×1. Stresses are corrected for the basis's own (Pulay) stress, which was found from the bulk's energies, and is +0.9 GPa in r²SCAN. The k-points that are listed for the lattice's runs are counted before the crystal's symmetry reduced them. The paths have no spin. r²SCAN's highest point is also solved from a start with parallel moments on its transition metals, though a rough first run in PBEsol can remove weak ones.", "known_errors": "In our tests, other shaking and a finer k-mesh changed 15 strengths of six boundaries by a median 2%, but one by over 10% (Cu with Bi), and moved Cu's stresses before the peak by up to 9% of its strength, and Al's by about 5%. Merely rerunning an Ir boundary that rearranges changed its strength by up to 12%. Doubling the cell's narrow side lowered the strength of Mo's Σ5 (310) by 11%, and made the Σ3 (111) of Mo and W give way sooner too, but didn't change that of NiAl's Σ5 (310). A second code, our DFT code, with the unstretched cell's height and shear relaxed, gave seven r²SCAN strengths from 5% lower to 0.5% higher. ", "lab_check": "This sort passed its lab check, of the sign of a guest's effect in metals, but with no margin. By the median of two or three boundaries, r²SCAN had the right sign for 36 of 37 pairs of guest and metal that mechanical tests find embrittled, and for 4 of 6 that they find strengthened. Three of those six changes are within 2% of zero, and it wrongly has Th weaken Ir by about 30%. Two more pairs had too few values. Most of the measurements are loose, and the strengths' sizes are unchecked.", "doubts": ["Some of these results are doubtful; see the notes after them."], "the_clean_boundary": {"strain_percent_and_stress_GPa": {"r²SCAN": [[0.0, 0.1], [3.0, 5.1], [6.0, 9.4], [9.0, 12.8], [12.0, 15.6], [15.0, 17.8], [16.5, 18.8], [17.25, 19.2], [18.0, 10.7, "not fully relaxed"]], "PBEsol": [[0.0, 0.2], [3.0, 5.4], [6.0, 9.8], [9.0, 13.3], [12.0, 16.2], [15.0, 18.5], [18.0, 20.2], [21.0, 21.4], [21.75, 14.6, "not fully relaxed"], [22.5, 15.1, "not fully relaxed"], [24.0, 14.5, "not fully relaxed"]], "RPBE": [[0.0, -0.2], [3.0, 3.8], [6.0, 7.1], [9.0, 9.7], [12.0, 11.7], [15.0, 13.4], [18.0, 14.8], [18.75, 9.6, "not fully relaxed"], [19.5, 9.9, "not fully relaxed"], [21.0, 9.8, "not fully relaxed"]]}, "strength_GPa": {"r²SCAN": 19.2, "PBEsol": 21.4, "RPBE": 14.8}, "r²SCAN_at_the_highest_stress": {"mean_sideways_stress_GPa": 13.2, "shear_stress_on_the_plane_GPa": 0.0}, "r²SCAN_structures": {"most_stretched_bond": {"atoms": "Cu–Cu", "length_A": {"at_0_percent": 2.66, "at_the_highest_stress": 3.28}, "its_nearer_atom_from_a_boundary_A": 0.0}, "roomiest_hole": {"at_0_percent": {"radius_to_the_nearest_nucleus_A": 2.0, "that_atom's_first_distance_from_a_boundary_A": 2}, "at_the_highest_stress": {"radius_to_the_nearest_nucleus_A": 2.3, "that_atom's_first_distance_from_a_boundary_A": 0}, "at_18_percent_not_fully_relaxed": {"radius_to_the_nearest_nucleus_A": 2.9, "that_atom's_first_distance_from_a_boundary_A": 2}}, "largest_sideways_slip_between_neighbours_A": {"at_the_highest_stress": 0.1, "at_18_percent_not_fully_relaxed": 0.7}}}, "the_boundary_with_Ni": {"strain_percent_and_stress_GPa": {"r²SCAN": [[0.0, 1.3], [3.0, 6.6], [6.0, 10.8], [9.0, 14.0], [12.0, 16.4], [15.0, 18.3], [16.5, 19.0], [17.25, 13.1, "not fully relaxed"], [18.0, 12.8, "not fully relaxed"]], "PBEsol": [[0.0, 1.4], [3.0, 6.8], [6.0, 11.2], [9.0, 14.5], [12.0, 17.0], [15.0, 18.9], [18.0, 20.4], [18.75, 20.7], [19.5, 14.5, "not fully relaxed"], [21.0, 14.2, "not fully relaxed"]], "RPBE": [[0.0, 0.9], [3.0, 4.9], [6.0, 8.1], [9.0, 10.5], [12.0, 12.4], [15.0, 13.8], [16.5, 14.4], [17.25, 9.5, "not fully relaxed"], [18.0, 9.4, "not fully relaxed"]]}, "strength_GPa": {"r²SCAN": 19.0, "PBEsol": 20.7, "RPBE": 14.4}, "r²SCAN_at_the_highest_stress": {"mean_sideways_stress_GPa": 13.8, "shear_stress_on_the_plane_GPa": 0.0}, "r²SCAN_structures": {"most_stretched_bond": {"atoms": "Cu–Cu", "length_A": {"at_0_percent": 2.67, "at_the_highest_stress": 3.26}, "its_nearer_atom_from_a_boundary_A": 0.0}, "roomiest_hole": {"at_0_percent": {"radius_to_the_nearest_nucleus_A": 2.0, "that_atom's_first_distance_from_a_boundary_A": 2}, "at_the_highest_stress": {"radius_to_the_nearest_nucleus_A": 2.3, "that_atom's_first_distance_from_a_boundary_A": 2}, "at_18_percent_not_fully_relaxed": {"radius_to_the_nearest_nucleus_A": 2.8, "that_atom's_first_distance_from_a_boundary_A": 0}}, "largest_sideways_slip_between_neighbours_A": {"at_the_highest_stress": 0.1, "at_18_percent_not_fully_relaxed": 1.1}}}, "result": {"strength_GPa": {"r²SCAN": 19.0, "PBEsol": 20.7, "RPBE": 14.4}, "change_from_the_clean_boundary_percent": {"r²SCAN": -0.8, "PBEsol": -3.1, "RPBE": -2.8}, "agreement": "The methods span 31% of the highest strength. In r²SCAN, PBEsol and RPBE it's within 10% of the clean boundary, which is too close to tell."}, "structure": {"about": "The bicrystal at its highest stress, relaxed in r²SCAN, in Cartesian Å. Its boundaries began near 0.5 and 0.0 of its height.", "cell": [[3.583, 0.0, 0.0], [-1.791, 4.006, 0.0], [0.0, 0.0, 28.816]], "atoms": ["Cu -0.91 3.93 0.01", "Cu 0.88 2.35 1.26", "Cu 2.67 0.71 2.17", "Cu -0.91 3.13 3.09", "Cu 0.88 1.54 3.99", "Cu 0.88 3.96 4.95", "Cu -0.91 2.37 5.86", "Cu 0.88 0.78 6.78", "Cu 0.88 3.19 7.73", "Cu 2.67 1.62 8.64", "Cu -0.91 4.03 9.52", "Cu 2.68 0.87 11.27", "Cu -0.90 3.28 12.14", "Cu 0.89 1.67 13.04", "Cu 2.69 0.08 14.36", "Cu 0.91 1.66 15.66", "Cu -0.88 3.30 16.58", "Cu 2.70 0.88 17.50", "Cu 0.91 2.47 18.40", "Cu 0.91 0.05 19.35", "Cu 2.70 1.64 20.26", "Cu 0.91 3.23 21.19", "Cu 0.91 0.82 22.13", "Cu -0.89 2.39 23.04", "Cu 2.70 -0.02 23.92", "Cu -0.89 3.14 25.66", "Cu 2.69 0.73 26.52", "Cu 0.90 2.34 27.45", "Ni 0.89 2.45 10.41", "Ni 0.90 1.56 24.81"]}, "notes_on_the_results": {"doubts": ["In our wider cell the boundary hardly binds this guest, if at all, so it's unlikely to reach this coverage."]}, "run_times": ["r²SCAN stresses of the perfect crystal, for its lattice, in VASP (1 atoms): 138 s on 16 vCPUs (AMD EPYC).", "PBEsol stresses of the perfect crystal, for its lattice, in VASP (1 atoms): 50 s on 16 vCPUs (AMD EPYC).", "RPBE stresses of the perfect crystal, for its lattice, in VASP (1 atoms): 86 s on 16 vCPUs (AMD EPYC).", "r²SCAN relaxation in VASP, 18 runs (30 atoms): 1,199 to 7,259 s each on 32 vCPUs (AMD EPYC, Intel Xeon).", "r²SCAN single point from other starting moments in VASP (30 atoms): 904 s on 32 vCPUs (AMD EPYC).", "PBEsol relaxation in VASP, 21 runs (30 atoms): 342 to 2,139 s each on 32 vCPUs (AMD EPYC, Intel Xeon).", "RPBE relaxation in VASP, 19 runs (30 atoms): 472 to 2,799 s each on 32 vCPUs (AMD EPYC, Intel Xeon)."]}